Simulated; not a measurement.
{"title": "Diffusion of H through Hf, as an interstitial", "series": ["H in elemental metals, between the sites", "Light impurities in Hf, between the sites"], "method": "Plane-wave PAW DFT in VASP 6.6.1, in a neutral periodic cell of the ideal crystal, of fixed size, with no spin–orbit coupling. The supercells have no spin, though PBEsol tested the guest's main structures for a moment. The learned potentials PET-MAD-S 1.6 and PET-OMat-S 1.0 proposed structures and shaped the optimiser's steps, and give none of the values. r²SCAN relaxed them with quicker settings: a coarse 2×2×2 k-mesh, a smearing of 0.2 eV, a cutoff of 400 eV, and softer PAW datasets, some with fewer semicore shells. Those also gave the guest's force constants, by central differences with the host held still. Its final energies are single points at 500 eV, with the recommended or harder datasets, on a 5×5×4 mesh in the coarse mesh's density (Harris's energy), extrapolated from a smearing of 0.1 eV to none. For those each structure was given any symmetry that it had within 0.1 Å, and stretched to those datasets' lattice, which was relaxed at 800 eV. r²SCAN+rVV10, PBEsol and RPBE gave single points at those structures on the coarse mesh, stretched to each one's own lattice (for r²SCAN+rVV10 only to first order, by the pressure), and take r²SCAN's correction for the mesh and its force constants. Each relaxed its own gases and elements.", "search": "Between them the potentials found 9 forms and tried 74 paths. r²SCAN's runs on those that could matter numbered 10 for single points, 3 for relaxations and 2 for searches for saddles. Each new saddle that converged was followed down to its ends. Twenty random cases were searched again, harder and from another seed but with the same potentials. They gave no path that was over 0.02 eV (1%) lower. The guest may push out a host atom that stays near, but the crystal has no other defect. In a real film, grain boundaries are often much faster than the lattice.", "definitions": "A migration barrier is the highest saddle of the lowest path found on which the guest can travel without end in those directions, over its lowest form. Directions are on the conventional cell's three axes. The diffusivity is a lone interstitial's, from harmonic transition-state theory for each hop found, summed over the crystal's network of them. It counts only the guest's own vibrations, and leaves out the host's, tunnelling, recrossing, expansion, melting and changes of phase. The theory fails where a barrier is under a few kT, and an error of 0.1 eV is 0.75 decades at 400 °C. The activation energy and D₀ are those of the tangent to ln D against 1/kT. The permeability is the interstitials' steady flux times a film's thickness, with 1 bar of each named gas on one side and no guest on the other. It assumes a dilute solution, surfaces in equilibrium with the gases, and that no compound of the guest forms, so under a reactive gas it's only a coefficient, to be scaled down to the guest's real activity. A relaxation volume is the defect's swelling of the crystal at a fixed shape: the rise in the cell's pressure times its volume, over the bulk modulus for an even scaling of the perfect crystal. A free crystal's can differ much where the crystal is anisotropic or its atoms shift under pressure, and a small one even in sign. The strain energy is roughly what the even swelling would release, and hasn't been taken off.", "known_errors": "The main method was set against measurements of hydrogen in metals: 7 activation energies were off by 22% on average (0.05 eV, at worst 0.19, and 5 too high), and their changes between hosts by 44%, with the right sign in 11 of the 12 large ones; 6 diffusivities were off by 0.3 decades on average (at worst 0.6, and 4 too high). That missed our marks for the activation energies. Any other quantity here is unchecked. In tests, a still finer mesh moved barriers by up to 0.04 eV (3%) in eight cases, harder datasets at 600 eV by up to 0.01 eV (1%) in six, and a self-consistent density by as much in five. The fine mesh's own correction can be 0.2 eV (about 10%), so the path that the coarse one chose may not be quite the lowest. The cell's size wasn't tested. Relaxation volumes come from the coarse mesh, and were up to 12% off for five interstitials, and probably about 20% for copper's vacancy, though one doubtful test gave 50%. A hop that seemed to lie well under the highest had only one single point, which can miss its top.", "host": {"name": "Hf", "structure": "hexagonal close-packed", "space_group": "P6_3/mmc (194)", "r²SCAN lattice constants, Å": [3.193, 3.193, 5.037], "r²SCAN bulk modulus, under a uniform stretch with no relaxation, GPa": 114, "supercell": "96 sites, about 13 Å or more from their images"}, "traps": "In r²SCAN, a vacancy binds this guest by 0.46 eV. Such traps lower the effective diffusivity, but not the steady permeation by interstitials.", "values": {"migration barrier in all three dimensions, eV": {"static": {"r²SCAN": 0.5, "r²SCAN+rVV10": 0.51, "PBEsol": 0.48, "RPBE": 0.44}, "with zero-point energies": {"r²SCAN": 0.46, "r²SCAN+rVV10": 0.47, "PBEsol": 0.47, "RPBE": 0.4}}, "agreement": "r²SCAN, r²SCAN+rVV10, PBEsol and RPBE put the lowest static barrier from 0.43 to 0.51 eV, a spread of 16% of r²SCAN's value.", "diffusivity in the fastest direction": {"direction, in r²SCAN at 400 °C": "All lie within 0.2 decades.", "log₁₀ D, with D in m²/s": {"100 °C": {"r²SCAN": -12.7, "r²SCAN+rVV10": -12.9, "PBEsol": -12.7, "RPBE": -11.8}, "400 °C": {"r²SCAN": -9.8, "r²SCAN+rVV10": -9.9, "PBEsol": -9.8, "RPBE": -9.2}, "800 °C": {"r²SCAN": -8.4, "r²SCAN+rVV10": -8.5, "PBEsol": -8.4, "RPBE": -8.1}}, "activation energy at 400 °C, eV": {"r²SCAN": 0.49, "r²SCAN+rVV10": 0.5, "PBEsol": 0.48, "RPBE": 0.42}, "log₁₀ D₀ at 400 °C, with D₀ in m²/s": {"r²SCAN": -6.1, "r²SCAN+rVV10": -6.1, "PBEsol": -6.1, "RPBE": -6.1}}, "diffusivity in the slowest direction": {"direction, in r²SCAN at 400 °C": "All lie within 0.2 decades.", "log₁₀ D, with D in m²/s": {"100 °C": {"r²SCAN": -12.8, "r²SCAN+rVV10": -13.0, "PBEsol": -12.8, "RPBE": -11.9}, "400 °C": {"r²SCAN": -9.9, "r²SCAN+rVV10": -10.0, "PBEsol": -9.9, "RPBE": -9.4}, "800 °C": {"r²SCAN": -8.5, "r²SCAN+rVV10": -8.6, "PBEsol": -8.6, "RPBE": -8.2}}, "activation energy at 400 °C, eV": {"r²SCAN": 0.48, "r²SCAN+rVV10": 0.49, "PBEsol": 0.48, "RPBE": 0.42}, "log₁₀ D₀ at 400 °C, with D₀ in m²/s": {"r²SCAN": -6.3, "r²SCAN+rVV10": -6.3, "PBEsol": -6.3, "RPBE": -6.2}}, "r²SCAN's diffusivity of deuterium over that of H": {"100 °C": 0.8, "400 °C": 0.79, "800 °C": 0.75}, "log₁₀ of the permeability in the fastest direction, in atoms m⁻¹ s⁻¹": {"under H₂": {"100 °C": {"r²SCAN": 18.2, "r²SCAN+rVV10": 18.5, "PBEsol": 18.5, "RPBE": 16.0}, "400 °C": {"r²SCAN": 18.8, "r²SCAN+rVV10": 19.0, "PBEsol": 18.9, "RPBE": 17.6}, "800 °C": {"r²SCAN": 19.1, "r²SCAN+rVV10": 19.2, "PBEsol": 19.2, "RPBE": 18.3}}}}, "the lowest form, in r²SCAN": {"form": "The guest lies 1.93 Å from the nearest site, which is one of Hf.", "guest's nearest atoms' distances, Å": {"Hf": [1.98, 1.98, 1.98, 2.01]}, "guest's Bader charge, e": -0.91, "guest's Bader volume, Å³": 6.2, "quanta of the guest's vibrations, meV": [142, 164, 164], "relaxation volume, Å³": 3.3, "strain energy of the fixed cell, eV": 0.0, "atoms around the guest (x y z from it, Å)": "Hf 1.63 -0.94 0.61; Hf -1.63 -0.94 0.61; Hf 0.00 1.88 0.61; Hf 0.00 0.00 -2.01; Hf 0.00 0.00 3.15; Hf 3.20 1.85 0.58; Hf -3.20 1.85 0.58; Hf 0.00 -3.69 0.58"}, "the highest saddle for travel in all three dimensions, in r²SCAN": {"on a hop in which": "the guest moves 1.96 Å", "form": "The guest lies 1.78 Å from the nearest site, which is one of Hf.", "guest's nearest atoms' distances, Å": {"Hf": [1.89, 1.9, 1.9]}, "guest's Bader charge, e": -0.82, "guest's Bader volume, Å³": 6.1, "quanta of the guest's vibrations across the path, meV": [194, 199], "relaxation volume, Å³": 4.2, "strain energy of the fixed cell, eV": 0.0, "atoms around the guest (x y z from it, Å)": "Hf 0.80 -0.46 -1.65; Hf -0.88 -1.37 0.98; Hf 0.75 1.45 0.98; Hf 2.37 -1.37 1.00; Hf -2.50 -0.43 -1.59; Hf -0.88 2.38 -1.59; Hf -2.52 1.46 0.96; Hf 0.74 -0.43 3.47"}, "path": {"about": "These hops can be repeated without end, with any steps between forms that differ by under 0.35 Å, which are taken to have no barrier and aren't listed. Energies here are r²SCAN's with the quicker settings, which can be 0.1 eV or more off, over form A, which is the lowest. A form with no energy wasn't fully relaxed in DFT, and its shape may be a learned potential's.", "forms": {"A": {"energy, eV": 0.0, "form": "The guest lies 1.93 Å from the nearest site, which is one of Hf.", "guest's nearest atoms' distances, Å": {"Hf": [1.98, 1.98, 1.98, 2.01]}}, "B": {"energy, eV": 0.1, "form": "The guest lies 2.23 Å from the nearest site, which is one of Hf.", "guest's nearest atoms' distances, Å": {"Hf": [2.26, 2.26, 2.26, 2.26, 2.26, 2.26]}}}, "hops": [{"from": "A", "to": "B", "in which": "the guest moves 1.96 Å", "top, eV": 0.49}, {"from": "B", "to": "A", "in which": "the guest moves 1.96 Å", "top, eV": 0.49}]}, "run_times": ["a perfect crystal, relaxed in r²SCAN in VASP, 3 runs (2 atoms): 111 to 262 s each on 32 vCPUs (AMD EPYC).", "a perfect crystal, relaxed in PBEsol in VASP, 2 runs (2 atoms): 123 to 167 s each on 32 vCPUs (AMD EPYC).", "a perfect crystal, relaxed in RPBE in VASP, 2 runs (2 atoms): 101 to 115 s each on 32 vCPUs (AMD EPYC).", "a perfect crystal, relaxed in r²SCAN+rVV10 in VASP, 2 runs (2 atoms): 176 to 178 s each on 32 vCPUs (AMD EPYC).", "a reference gas, relaxed in r²SCAN in VASP, with its vibrations (2 atoms): 197 s on 16 vCPUs (AMD EPYC).", "a reference gas, relaxed in PBEsol in VASP, with its vibrations (2 atoms): 195 s on 16 vCPUs (AMD EPYC).", "a reference gas, relaxed in RPBE in VASP, with its vibrations (2 atoms): 90 s on 16 vCPUs (AMD EPYC).", "a reference gas, relaxed in r²SCAN+rVV10 in VASP, with its vibrations (2 atoms): 550 s on 16 vCPUs (AMD EPYC).", "single points in r²SCAN and r²SCAN+rVV10 in VASP, with Bader charges by critic2, and r²SCAN's levels on the fine mesh, 5 runs (96 to 97 atoms): 4,627 to 13,996 s each on 32 vCPUs (AMD EPYC).", "a PBEsol single point in VASP, on the coarse mesh, 5 runs (96 to 97 atoms): 1,110 to 1,921 s each on 16 vCPUs (AMD EPYC, Intel Xeon).", "a RPBE single point in VASP, on the coarse mesh, 5 runs (96 to 97 atoms): 1,515 to 2,461 s each on 16 vCPUs (AMD EPYC, Intel Xeon).", "a search for forms and paths with the learned potential PET-MAD-S 1.6, which only proposes structures (97 atoms): 724 s on 8 vCPUs (Intel Xeon).", "a search for forms and paths with the learned potential PET-OMat-S 1.0, which only proposes structures (97 atoms): 257 s on 8 vCPUs (AMD EPYC).", "the choice of the next runs, with any further paths from the learned potential PET-MAD-S 1.6, 4 runs: 2 to 3 s each on 4 vCPUs (AMD EPYC).", "a r²SCAN single point in VASP, to screen a proposed structure, 10 runs (97 atoms): 764 to 5,561 s each on 16 vCPUs (AMD EPYC, Intel Xeon).", "a r²SCAN relaxation in VASP, with the guest's force constants, 3 runs (97 atoms): 3,171 to 4,502 s each on 32 vCPUs (AMD EPYC).", "a r²SCAN search for a saddle in VASP, with the guest's force constants and a descent to its ends, 2 runs (97 atoms): 3,746 to 5,459 s each on 32 vCPUs (AMD EPYC).", "PBEsol single points in VASP, with and without spin, 2 runs (97 atoms): 1,502 to 2,309 s each on 16 vCPUs (Intel Xeon)."]}